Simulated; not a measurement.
{"material": "Pmmn Ag₃Sn(001) on Fm-3m RbCl(100)", "family": "metals on semiconductors and insulators", "design": {"substrate": "RbCl", "film": "Ag3Sn", "fit": 1}, "method": "One abrupt interface between two stoichiometric slabs in vacuum, at 0 K, with the film strained to the substrate. Indices are on the axes of each space group's standard setting. Each crystal was relaxed beforehand in r²SCAN+rVV10 in VASP. The learned potential PET-MAD ranked its faces and endings, and with D3 chose the arrangement, and but for magnetic metals and some other magnets set the film's thinning and inner displacements and each slab's far face, which DFT holds as they are. r²SCAN+rVV10 in our DFT code (PAW, 480 eV, dipole correction) relaxed up to 6 Å on each side of the interface, and the same atoms of each slab alone, for up to three pairs of endings. The values are those of the pair with the highest work of separation less the cost of its two cuts, which is the potential's less what the bare slabs gain in DFT. Band edges are those of the unstrained bulk crystals in HSE06, plus any spin–orbit shift from r²SCAN in VASP, lined up by the atoms' potentials in each slab's middle, and followed to the interface along any field there.", "check_against_measurements": {"summary": "The barriers were compared with published measurements on 249 pairs, whatever face was measured and with a pair's two barriers related by its measured gap, and were 0.45 eV off for electrons and 0.53 for holes (root mean square), with the largest misses on wide gaps. Their differences between two substrates under one metal beat predicting none, though for electrons only narrowly without the gaps of over 5 eV, but those between two metals on one substrate didn't: they were 0.44 eV off against 0.38, though 70% of those measured at 0.2 eV or more had the right sign. The works were compared with those of 62 pairs, mostly from liquid drops on ceramics or glass and then raised by 28% (the median by which the solid metals' calculated surface energies exceed their liquids' measured surface tensions), and were 0.76 J/m² too high on average, most of all on nitrides, SiC and diamond, and their differences were worse than predicting none (1.04 against 0.54 J/m²). The dipole is unchecked. Where two metals' barriers were calculated to differ by 0.65 eV or more, the measured difference was typically a third of that, so a ranking of metals is the calculation's, and may not hold in real contacts. The 25 electron barriers that were calculated at 0.6 eV or less, with 1.5 eV or more for holes, were 0.5 eV too low on average. About a fifth of the library was added after this comparison: most of its magnets, ordered alloys and semimetals, every crystal of over 24 atoms, and those with Pr, Nd or a noble gas. Eleven electron barriers with those metals, seven of them Cr's, were then 0.77 eV off, or 0.43 without Cr on BN, which was 2.2 eV too low. Three more were stopped unfinished.", "properties": {"electron barrier": {"bar": "missed, with an error in a change of substrate of 0.63 eV, against a bar of 0.40 and 1.31 for predicting no change", "least_change_taken_as_resolved": "0.65 eV"}, "hole barrier": {"bar": "missed, with an error in a change of substrate of 0.80 eV, against a bar of 0.40 and 1.71 for predicting no change", "least_change_taken_as_resolved": "0.8 eV"}}, "failed": {"a barrier's change between two metals on one substrate": "an error of 0.44 eV, against a bar of 0.40 and 0.38 for predicting no change", "work of separation": "an error in a change of 1.04 J/m², against a bar of 0.45 and 0.54 for predicting no change"}}, "known_limit": "Against measurements of liquid metals on crystals with a gap, this method's works of separation did worse than predicting no change. They are those of ideal, clean faces, and can be many times the measured ones, above all on diamond, SiC and nitrides. Our DFT code often warns that a k-mesh, which is shifted off Γ, lacks the crystal's symmetry. For 107 bulk crystals with that warning, the HSE06 gaps were within 0.1 eV of VASP's. Its effect on the slabs is untested.", "warnings": ["Nothing tests how far the two crystals would react in time, or whether this interface could be grown. Other faces, endings or oxygen contents can give very different values."], "substrate": {"formula": "RbCl", "space_group": "Fm-3m", "lattice_lengths_A": [6.553, 6.553, 6.553], "face": "(100)", "cells_in_the_ending": 1, "outer_planes_before_relaxing": "RbCl, RbCl at 3.3 Å", "on_the_relaxed_bare_face": "each element's outermost atom lies at a depth of 0.0 Å for Cl and 0.0 Å for Rb", "hse06_gap_eV": 6.29, "r2scan_rvv10_gap_without_spin_orbit_coupling_eV": 5.52, "spin_orbit_coupling_included": true, "bare_ionisation_energy_eV": 6.95, "bare_electron_affinity_eV": 0.66}, "film": {"formula": "Ag3Sn", "space_group": "Pmmn", "lattice_lengths_A": [4.764, 6.022, 5.165], "face": "(001)", "cells_in_the_ending": 1, "outer_planes_before_relaxing": "AgSn, Ag₂ at 0.9 Å, Ag₂ at 2.6 Å", "on_the_relaxed_bare_face": "each element's outermost atom lies at a depth of 0.0 Å for Sn and 0.3 Å for Ag", "note": "The lattice lengths are the unstrained crystal's, and the bare levels the strained film's.", "bare_work_function_eV": 4.39}, "fit": "3 cells of Ag₃Sn(001) on 4 of RbCl(100), with [100] along [011], in 85.9 Å² and 120 atoms; the film is strained by +2.6% and −2.7% in the plane and +0.1% along its normal", "values": {"electron_barrier_eV": 2.55, "hole_barrier_eV": 3.74, "work_of_separation_J_per_m2": 0.36, "shortest_distance_across_A": 2.96, "interface_dipole_eV": 1.18}, "standard_errors": {}, "definitions": {"electron_barrier_eV": "The substrate's conduction edge less the Fermi level.", "hole_barrier_eV": "The Fermi level less the substrate's valence edge.", "work_of_separation_J_per_m2": "The energy to part the interface into two relaxed slabs, with the film still strained.", "shortest_distance_across_A": "The shortest distance between an atom of the substrate and one of the film.", "interface_dipole_eV": "How far joining raises the film's levels against the substrate's, from where a common vacuum level puts them."}, "search": ["the learned potential PET-MAD, with D3's dispersion, relaxed 32 placings, and has a work of separation of 0.38 J/m² for this one", "RbCl ends, before relaxing and in one cell of its face, in RbCl, RbCl at 3.3 Å", "Ag₃Sn ends, before relaxing and in one cell of its face, in AgSn, Ag₂ at 0.9 Å, Ag₂ at 2.6 Å"], "other_endings": [], "bonding": "shortest distance across 2.96 Å (Ag–Cl, the film's atom first); contacts within 1.17 times their covalent radii and 0.7 Å of both atoms' shortest: Ag–Rb 9.3 per nm² at 3.73–4.07 Å, Sn–Rb 2.3 per nm² at 3.78–3.79 Å", "structure": {"cell_A": [[4.634, 0.0, 0.0], [0.0, 18.536, 0.0], [0.0, 0.0, 48.0]], "symbols": "Rb Cl Rb Cl Rb Cl Rb Cl Rb Cl Rb Cl Rb Cl Rb Cl Rb Cl Rb Cl Rb Cl Rb Cl Rb Cl Rb Cl Rb Cl Rb Cl Rb Cl Rb Cl Rb Cl Rb Cl Rb Cl Rb Cl Rb Cl Rb Cl Sn Ag Ag Ag Ag Ag Ag Sn Sn Ag Ag Ag Ag Ag Ag Sn Sn Ag Ag Ag Ag Ag Ag Sn Sn Ag Ag Ag Ag Ag Ag Sn Sn Ag Ag Ag Ag Ag Ag Sn Sn Ag Ag Ag Ag Ag Ag Sn Sn Ag Ag Ag Ag Ag Ag Sn Sn Ag Ag Ag Ag Ag Ag Sn Sn Ag Ag Ag Ag Ag Ag Sn", "substrate_atoms": 48, "positions_from_the_learned_potential_A": [[2.31, 2.32, 7.46], [4.63, 0.0, 7.45], [0.01, 0.01, 10.71], [2.32, 2.32, 10.7], [2.32, 2.32, 14.0], [0.0, 0.0, 14.0], [0.0, 0.0, 17.28], [2.32, 2.32, 17.28], [2.31, 2.32, 20.51], [4.63, 18.53, 20.57], [4.62, 0.05, 23.85], [2.31, 2.35, 23.71], [2.31, 6.95, 7.46], [4.63, 4.64, 7.45], [0.01, 4.64, 10.71], [2.32, 6.96, 10.7], [2.32, 6.95, 14.0], [0.0, 4.63, 14.0], [0.0, 4.63, 17.28], [2.32, 6.95, 17.28], [2.31, 6.94, 20.51], [4.63, 4.63, 20.6], [4.62, 4.67, 23.95], [2.31, 6.98, 23.71], [2.31, 11.59, 7.46], [4.63, 9.27, 7.45], [0.01, 9.28, 10.71], [2.32, 11.59, 10.7], [2.32, 11.58, 14.0], [0.0, 9.27, 14.0], [0.0, 9.27, 17.28], [2.32, 11.58, 17.28], [2.31, 11.57, 20.56], [4.63, 9.28, 20.57], [4.62, 9.27, 23.84], [2.31, 11.54, 23.91], [2.31, 16.22, 7.46], [4.63, 13.91, 7.45], [0.01, 13.91, 10.71], [2.32, 16.23, 10.7], [2.32, 16.22, 14.0], [0.0, 13.9, 14.0], [0.0, 13.9, 17.28], [2.32, 16.22, 17.28], [2.31, 16.23, 20.57], [4.63, 13.9, 20.61], [4.62, 13.93, 23.87], [2.31, 16.33, 23.89], [4.62, 17.12, 40.55], [4.62, 14.03, 40.29], [2.3, 15.61, 39.67], [2.3, 12.44, 39.68], [4.62, 15.6, 37.91], [4.62, 12.45, 37.91], [2.3, 17.11, 37.13], [2.3, 14.02, 37.08], [4.62, 17.12, 35.33], [4.62, 14.03, 35.31], [2.3, 15.58, 34.48], [2.3, 12.48, 34.48], [4.62, 15.57, 32.78], [4.62, 12.49, 32.78], [2.3, 17.12, 31.95], [2.3, 14.03, 31.93], [4.62, 17.11, 30.17], [4.61, 14.01, 30.11], [2.3, 15.56, 29.34], [2.3, 12.46, 29.34], [4.62, 15.58, 27.58], [4.62, 12.45, 27.58], [2.3, 17.12, 26.81], [2.3, 14.02, 26.88], [4.62, 10.94, 40.55], [4.62, 7.85, 40.29], [2.3, 9.44, 39.67], [2.3, 6.26, 39.68], [4.62, 9.42, 37.91], [4.62, 6.27, 37.91], [2.3, 10.94, 37.13], [2.3, 7.85, 37.08], [4.62, 10.94, 35.33], [4.62, 7.85, 35.31], [2.3, 9.4, 34.48], [2.3, 6.3, 34.48], [4.62, 9.39, 32.78], [4.62, 6.31, 32.78], [2.3, 10.94, 31.95], [2.3, 7.85, 31.93], [4.62, 10.92, 30.18], [4.61, 7.88, 30.14], [2.3, 9.41, 29.32], [2.3, 6.36, 29.42], [4.62, 9.36, 27.56], [4.62, 6.33, 27.6], [2.3, 10.92, 26.77], [2.3, 7.79, 26.76], [4.62, 4.76, 40.55], [4.62, 1.67, 40.29], [2.3, 3.26, 39.67], [2.3, 0.08, 39.68], [4.62, 3.24, 37.91], [4.62, 0.09, 37.91], [2.3, 4.76, 37.13], [2.3, 1.67, 37.08], [4.62, 4.76, 35.33], [4.62, 1.67, 35.31], [2.3, 3.22, 34.48], [2.3, 0.12, 34.48], [4.62, 3.21, 32.78], [4.62, 0.13, 32.78], [2.3, 4.76, 31.95], [2.3, 1.67, 31.93], [4.62, 4.75, 30.14], [4.62, 1.63, 30.14], [2.3, 3.13, 29.41], [2.3, 0.1, 29.34], [4.62, 3.15, 27.59], [4.62, 0.14, 27.56], [2.3, 4.74, 27.06], [2.3, 1.7, 26.74]], "relaxed_positions_A": [[2.31, 2.32, 7.46], [4.63, 0.0, 7.45], [0.01, 0.01, 10.71], [2.32, 2.32, 10.7], [2.32, 2.32, 14.0], [0.0, 0.0, 14.0], [0.0, 0.0, 17.28], [2.32, 2.32, 17.28], [2.31, 2.33, 20.51], [4.63, 18.53, 20.55], [4.62, 0.05, 23.84], [2.31, 2.35, 23.71], [2.31, 6.95, 7.46], [4.63, 4.64, 7.45], [0.01, 4.64, 10.71], [2.32, 6.96, 10.7], [2.32, 6.95, 14.0], [0.0, 4.63, 14.0], [0.0, 4.63, 17.28], [2.32, 6.95, 17.28], [2.31, 6.94, 20.51], [4.63, 4.64, 20.57], [4.62, 4.67, 23.93], [2.31, 6.96, 23.7], [2.31, 11.59, 7.46], [4.63, 9.27, 7.45], [0.01, 9.28, 10.71], [2.32, 11.59, 10.7], [2.32, 11.58, 14.0], [0.0, 9.27, 14.0], [0.0, 9.27, 17.28], [2.32, 11.58, 17.28], [2.31, 11.58, 20.58], [4.63, 9.28, 20.55], [4.62, 9.27, 23.84], [2.31, 11.53, 23.91], [2.31, 16.22, 7.46], [4.63, 13.91, 7.45], [0.01, 13.91, 10.71], [2.32, 16.23, 10.7], [2.32, 16.22, 14.0], [0.0, 13.9, 14.0], [0.0, 13.9, 17.28], [2.32, 16.22, 17.28], [2.31, 16.23, 20.58], [4.63, 13.9, 20.59], [4.62, 13.93, 23.87], [2.31, 16.34, 23.88], [4.62, 17.11, 40.55], [4.62, 14.02, 40.3], [2.3, 15.61, 39.68], [2.3, 12.43, 39.68], [4.62, 15.59, 37.92], [4.62, 12.44, 37.92], [2.3, 17.11, 37.13], [2.3, 14.02, 37.08], [4.62, 17.11, 35.33], [4.62, 14.02, 35.31], [2.3, 15.57, 34.48], [2.3, 12.47, 34.48], [4.62, 15.56, 32.78], [4.62, 12.48, 32.78], [2.3, 17.11, 31.95], [2.3, 14.02, 31.93], [4.62, 17.1, 30.15], [4.62, 14.01, 30.13], [2.3, 15.56, 29.33], [2.3, 12.46, 29.33], [4.62, 15.57, 27.6], [4.62, 12.46, 27.6], [2.3, 17.1, 26.83], [2.3, 14.02, 26.86], [4.62, 10.93, 40.55], [4.62, 7.84, 40.3], [2.3, 9.43, 39.68], [2.3, 6.25, 39.68], [4.62, 9.41, 37.92], [4.62, 6.26, 37.92], [2.3, 10.93, 37.13], [2.3, 7.84, 37.08], [4.62, 10.93, 35.33], [4.62, 7.84, 35.31], [2.3, 9.39, 34.48], [2.3, 6.29, 34.48], [4.62, 9.38, 32.78], [4.62, 6.3, 32.78], [2.3, 10.93, 31.95], [2.3, 7.84, 31.93], [4.62, 10.93, 30.15], [4.62, 7.88, 30.14], [2.3, 9.4, 29.31], [2.3, 6.36, 29.39], [4.62, 9.35, 27.57], [4.62, 6.33, 27.59], [2.3, 10.92, 26.8], [2.3, 7.79, 26.76], [4.62, 4.75, 40.55], [4.62, 1.66, 40.3], [2.3, 3.25, 39.68], [2.3, 0.07, 39.68], [4.62, 3.24, 37.92], [4.62, 0.08, 37.92], [2.3, 4.75, 37.13], [2.3, 1.66, 37.08], [4.62, 4.75, 35.33], [4.62, 1.66, 35.31], [2.3, 3.21, 34.48], [2.3, 0.11, 34.48], [4.62, 3.2, 32.78], [4.62, 0.12, 32.78], [2.3, 4.75, 31.95], [2.3, 1.66, 31.93], [4.62, 4.75, 30.11], [4.62, 1.62, 30.14], [2.3, 3.13, 29.39], [2.3, 0.1, 29.33], [4.62, 3.16, 27.59], [4.62, 0.14, 27.57], [2.3, 4.75, 27.04], [2.3, 1.69, 26.75]], "largest_force_eV_per_A": 0.035}, "run_times": ["structure search with the learned potential PET-MAD and D3 (120 atoms): 99 s on 16 vCPUs (AMD EPYC).", "r²SCAN+rVV10 potentials and edges of a bulk crystal in our DFT code (2 atoms): 4 s on 16 vCPUs (AMD EPYC).", "HSE06 band edges of a bulk crystal in our DFT code (2 atoms): 5 s on 16 vCPUs (AMD EPYC).", "r²SCAN+rVV10 relaxation of a slab in our DFT code, 3 runs (48 to 120 atoms): 25 to 326 s each on 16 vCPUs (AMD EPYC, Intel Xeon).", "r²SCAN+rVV10 single point of a slab in our DFT code, 3 runs (48 to 120 atoms): 33 to 1,252 s each on 16 vCPUs (AMD EPYC, Intel Xeon)."]}